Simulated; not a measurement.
{"material": "P4mm BaTiO₃(100) on I-4 ZnAl₂Se₄(100)", "family": "junctions of semiconductors and insulators", "design": {"substrate": "ZnAl2Se4", "film": "BaTiO3", "fit": 1}, "method": "One abrupt interface between two stoichiometric slabs in vacuum, at 0 K, with the film strained to the substrate. The bulk runs that line the slabs up are on that build too, but HSE06's edges are from an earlier one, and keep the places that they have there against the middle of r²SCAN+rVV10's gap. Indices are on the axes of each space group's standard setting. Each crystal was relaxed beforehand in r²SCAN+rVV10 in VASP. The learned potential PET-MAD ranked its faces and endings, and with D3 chose the arrangement, and but for magnetic metals and some other magnets set the film's thinning and inner displacements and each slab's far face, which DFT at first holds as they are. On earlier builds of our DFT code (PAW, 480 eV, dipole correction), r²SCAN+rVV10 first relaxed up to 6 Å on each side of the interface, and the same atoms of each slab alone, for up to three pairs of endings. The reported pair is the one that then had the highest work of separation less the cost of its two cuts, which is the potential's less what the bare slabs gain in DFT. Our DFT code's own optimiser moved every atom of the film, in the joined cell and alone, and the substrate's outer layers in the joined cell. The bare substrate stayed as it was. Band edges are those of the unstrained bulk crystals in HSE06, plus any spin–orbit shift, lined up by the atoms' potentials in each slab's middle, and followed to the interface along any field there. The spin–orbit shifts of ZnAl₂Se₄ and BaTiO₃ are from r²SCAN in VASP.", "check_against_measurements": {"summary": "The valence offsets were compared with published measurements on 103 pairs, whatever face was measured, and the conduction offsets on 40, many of them derived from measured gaps. They were 0.91 and 0.93 eV off (root mean square). Half of the valence offsets were within 0.38 eV, but 19 missed by over 1 eV, and the worst by 3.9 eV. Sorted afterwards, those with a face that is said to be made neutral by a partly filled plane, or with a warning of a field, did no better than predicting no change, and those with a gap of over 6 eV were about 1.2 eV off. The work and the dipole are unchecked. About a fifth of the library was added after this comparison: most of its magnets, ordered alloys and semimetals, every crystal of over 24 atoms, and those with Pr, Nd or a noble gas.", "properties": {"valence offset": {"bar": "missed, with a mean error in a change of 0.92 eV, against a bar of 0.35 and 1.76 for predicting no change", "least_change_taken_as_resolved": "0.95 eV"}, "conduction offset": {"bar": "missed, with a mean error in a change of 0.70 eV, against a bar of 0.35 and 1.42 for predicting no change", "least_change_taken_as_resolved": "0.95 eV"}}}, "known_limit": "Our DFT code often warns that a k-mesh, which is shifted off Γ, lacks the crystal's symmetry. For 107 bulk crystals with that warning, the HSE06 gaps were within 0.1 eV of VASP's. Its effect on the slabs is untested.", "warnings": ["Nothing tests how far the two crystals would react in time, or whether this interface could be grown. Other faces, endings or oxygen contents can give very different values."], "caution": "Some of these results are doubtful; see the notes after them.", "substrate": {"formula": "ZnAl2Se4", "space_group": "I-4", "lattice_lengths_A": [5.543, 5.543, 10.852], "face": "(100)", "cells_in_the_ending": 1, "outer_planes_before_relaxing": "Se₂, ZnAl₂ at 1.5 Å, Se₄ at 2.8 Å (the cut goes through a plane of Se₄, and leaves it partly filled, with Se₂)", "on_the_relaxed_bare_face": "each element's outermost atom lies at a depth of 0.0 Å for Se, 1.3 Å for Al and 1.8 Å for Zn", "hse06_gap_eV": 3.23, "r2scan_rvv10_gap_without_spin_orbit_coupling_eV": 2.9, "spin_orbit_coupling_included": true, "bare_ionisation_energy_eV": 7.27, "bare_electron_affinity_eV": 4.04}, "film": {"formula": "BaTiO3", "space_group": "P4mm", "lattice_lengths_A": [3.976, 3.976, 4.038], "face": "(100)", "cells_in_the_ending": 1, "outer_planes_before_relaxing": "TiO₂, BaO at 2.0 Å", "on_the_relaxed_bare_face": "each element's outermost atom lies at a depth of 0.0 Å for O, 0.1 Å for Ti and 2.0 Å for Ba", "note": "The lattice lengths are the unstrained crystal's, and the bare levels the strained film's.", "hse06_gap_eV": 3.28, "r2scan_rvv10_gap_without_spin_orbit_coupling_eV": 2.21, "spin_orbit_coupling_included": true, "bare_ionisation_energy_eV": 7.49, "bare_electron_affinity_eV": 4.21}, "fit": "4 cells of BaTiO₃(100) on 1 of ZnAl₂Se₄(100), with [011] along [010], in 60.2 Å² and 149 atoms; the film is strained by −1.9% and −4.5% in the plane, and started at +5.6% along its normal", "values": {"valence_offset_eV": 0.66, "conduction_offset_eV": 0.72, "work_of_separation_J_per_m2": 0.3, "shortest_distance_across_A": 2.81, "interface_dipole_eV": 0.88, "alignment": "staggered (type II), with the lower conduction edge in ZnAl₂Se₄ and the higher valence edge in BaTiO₃"}, "standard_errors": {}, "definitions": {"valence_offset_eV": "The film's valence edge less the substrate's.", "conduction_offset_eV": "The film's conduction edge less the substrate's.", "work_of_separation_J_per_m2": "The energy to part the interface into two relaxed slabs, with the film still strained.", "shortest_distance_across_A": "The shortest distance between an atom of the substrate and one of the film.", "interface_dipole_eV": "How far joining raises the film's levels against the substrate's, from where a common vacuum level puts them."}, "search": ["the learned potential PET-MAD, with D3's dispersion, relaxed 32 placings of 2 pairs of endings, and has a work of separation of 0.21 J/m² for this one", "ZnAl₂Se₄ ends, before relaxing and in one cell of its face, in Se₂, ZnAl₂ at 1.5 Å, Se₄ at 2.8 Å (the cut goes through a plane of Se₄, and leaves it partly filled, with Se₂)", "BaTiO₃ ends, before relaxing and in one cell of its face, in TiO₂, BaO at 2.0 Å"], "other_endings": ["ranked 0.05 J/m² behind, while the films were nearly rigid, was the pair with BaTiO₃ ending in BaO, TiO₂ at 2.0 Å", "only the first pair of endings had its film freed, so the others' values aren't given"], "bonding": "shortest distance across 2.81 Å (Ti–Se, the film's atom first); contacts within 1.17 times their covalent radii and 0.7 Å of both atoms' shortest: Ti–Se 3.3 per nm² at 2.81–2.87 Å", "structure": {"cell_A": [[5.543, 0.0, 0.0], [0.0, 10.852, 0.0], [0.0, 0.0, 53.76]], "symbols": "Se Se Zn Al Al Se Se Se Se Zn Al Al Se Se Se Se Zn Al Al Se Se Se Se Zn Al Al Se Se Se Se Zn Al Al Se Se Se Se Zn Al Al Se Se Se Se Zn Al Al Se Se Ba O Ti O O Ba O Ti O O Ba O Ti O O Ba O Ti O O Ba O Ti O O Ba O Ti O O Ba O Ti O O Ba O Ti O O Ba O Ti O O Ba O Ti O O Ba O Ti O O Ba O Ti O O Ba O Ti O O Ba O Ti O O Ba O Ti O O Ba O Ti O O Ba O Ti O O Ba O Ti O O Ba O Ti O O Ba O Ti O O", "substrate_atoms": 49, "positions_from_the_learned_potential_A": [[1.46, 1.28, 6.53], [4.11, 4.14, 6.64], [0.35, 0.46, 8.36], [5.17, 4.98, 8.46], [2.74, 2.65, 7.88], [4.13, 6.88, 9.42], [1.45, 9.42, 9.47], [1.42, 3.95, 9.54], [4.1, 1.47, 9.57], [2.76, 5.45, 10.92], [2.79, 10.84, 10.89], [0.01, 8.15, 10.9], [1.37, 1.41, 12.22], [4.23, 3.99, 12.27], [4.08, 9.42, 12.31], [1.4, 6.86, 12.36], [0.0, 0.0, 13.67], [5.54, 5.43, 13.67], [2.77, 2.71, 13.67], [4.14, 6.86, 14.99], [1.46, 9.42, 15.04], [1.31, 3.99, 15.08], [4.17, 1.43, 15.13], [2.77, 5.43, 16.45], [2.77, 0.0, 16.45], [0.0, 8.14, 16.45], [1.37, 1.43, 17.76], [4.23, 3.99, 17.81], [4.08, 9.42, 17.85], [1.4, 6.86, 17.91], [0.0, 0.0, 19.22], [0.0, 5.43, 19.22], [2.77, 2.71, 19.22], [4.15, 6.9, 20.52], [1.47, 9.43, 20.6], [1.3, 4.0, 20.65], [4.18, 1.42, 20.71], [2.74, 5.5, 21.89], [2.81, 10.82, 22.0], [0.01, 8.17, 21.98], [1.53, 1.39, 23.47], [4.06, 3.95, 23.3], [4.1, 9.38, 23.46], [1.44, 6.94, 23.48], [5.31, 0.3, 24.61], [0.29, 5.06, 24.26], [2.73, 2.85, 25.01], [1.22, 4.19, 26.15], [3.72, 1.03, 26.27], [2.91, 7.96, 47.23], [0.14, 7.96, 47.22], [0.14, 7.96, 45.33], [1.52, 6.6, 45.26], [4.3, 6.6, 45.26], [2.91, 7.95, 43.19], [0.14, 7.96, 43.15], [0.15, 7.93, 41.27], [1.52, 6.64, 41.08], [4.29, 6.63, 41.08], [2.91, 7.96, 39.09], [0.13, 7.97, 38.9], [0.15, 7.93, 37.07], [1.52, 6.64, 36.88], [4.29, 6.63, 36.88], [2.91, 7.96, 34.89], [0.13, 7.97, 34.71], [0.14, 7.96, 32.86], [1.52, 6.61, 32.71], [4.29, 6.61, 32.73], [2.91, 7.97, 30.7], [0.11, 7.95, 30.58], [0.14, 7.88, 28.75], [1.47, 6.61, 28.6], [4.25, 6.66, 28.53], [2.91, 2.53, 47.23], [0.14, 2.53, 47.22], [0.14, 2.53, 45.33], [1.52, 1.17, 45.26], [4.3, 1.17, 45.26], [2.91, 2.53, 43.19], [0.14, 2.53, 43.15], [0.15, 2.5, 41.27], [1.52, 1.21, 41.08], [4.29, 1.2, 41.08], [2.91, 2.53, 39.09], [0.13, 2.54, 38.9], [0.15, 2.5, 37.07], [1.52, 1.21, 36.88], [4.29, 1.2, 36.88], [2.91, 2.53, 34.89], [0.13, 2.54, 34.71], [0.14, 2.52, 32.87], [1.51, 1.18, 32.69], [4.28, 1.18, 32.71], [2.91, 2.53, 30.68], [0.03, 2.46, 30.52], [0.27, 2.62, 28.71], [1.46, 1.22, 28.51], [4.25, 1.27, 27.97], [0.14, 10.67, 47.23], [2.91, 10.67, 47.22], [2.91, 10.67, 45.33], [4.29, 9.31, 45.26], [1.52, 9.31, 45.26], [0.14, 10.67, 43.19], [2.91, 10.67, 43.15], [2.92, 10.64, 41.27], [4.29, 9.35, 41.08], [1.52, 9.34, 41.08], [0.14, 10.67, 39.09], [2.9, 10.68, 38.9], [2.92, 10.64, 37.07], [4.29, 9.35, 36.88], [1.52, 9.34, 36.88], [0.14, 10.67, 34.89], [2.9, 10.68, 34.71], [2.92, 10.68, 32.87], [4.28, 9.32, 32.7], [1.51, 9.33, 32.68], [0.13, 10.66, 30.65], [2.92, 10.72, 30.49], [2.81, 10.52, 28.67], [4.26, 9.39, 28.53], [1.48, 9.32, 28.52], [0.14, 5.25, 47.23], [2.91, 5.24, 47.22], [2.91, 5.24, 45.33], [4.29, 3.89, 45.26], [1.52, 3.89, 45.26], [0.14, 5.24, 43.19], [2.91, 5.25, 43.15], [2.92, 5.22, 41.27], [4.29, 3.92, 41.08], [1.52, 3.92, 41.08], [0.14, 5.24, 39.09], [2.9, 5.25, 38.9], [2.92, 5.22, 37.07], [4.29, 3.92, 36.88], [1.52, 3.92, 36.88], [0.14, 5.24, 34.89], [2.9, 5.25, 34.71], [2.93, 5.25, 32.86], [4.29, 3.89, 32.72], [1.52, 3.88, 32.67], [0.17, 5.24, 30.72], [2.98, 5.3, 30.63], [3.01, 5.28, 28.79], [4.26, 3.93, 28.55], [1.52, 3.92, 28.8]], "relaxed_positions_A": [[1.46, 1.28, 6.53], [4.11, 4.14, 6.64], [0.35, 0.46, 8.36], [5.17, 4.98, 8.46], [2.74, 2.65, 7.88], [4.13, 6.88, 9.42], [1.45, 9.42, 9.47], [1.42, 3.95, 9.54], [4.1, 1.47, 9.57], [2.76, 5.45, 10.92], [2.79, 10.84, 10.89], [0.01, 8.15, 10.9], [1.37, 1.41, 12.22], [4.23, 3.99, 12.27], [4.08, 9.42, 12.31], [1.4, 6.86, 12.36], [0.0, 0.0, 13.67], [5.54, 5.43, 13.67], [2.77, 2.71, 13.67], [4.14, 6.86, 14.99], [1.46, 9.42, 15.04], [1.31, 3.99, 15.08], [4.17, 1.43, 15.13], [2.77, 5.43, 16.45], [2.77, 0.0, 16.45], [0.0, 8.14, 16.45], [1.37, 1.43, 17.76], [4.23, 3.99, 17.81], [4.08, 9.42, 17.85], [1.4, 6.86, 17.91], [0.0, 0.0, 19.22], [0.0, 5.43, 19.22], [2.77, 2.71, 19.22], [4.14, 6.88, 20.51], [1.45, 9.38, 20.55], [1.3, 4.01, 20.62], [4.17, 1.41, 20.67], [2.75, 5.49, 21.95], [2.76, 10.8, 21.96], [-0.02, 8.15, 21.98], [1.43, 1.48, 23.2], [4.07, 3.99, 23.33], [4.08, 9.4, 23.41], [1.39, 6.9, 23.5], [5.27, 0.45, 24.48], [0.3, 5.02, 24.41], [2.77, 2.61, 24.93], [1.2, 3.87, 26.15], [3.84, 1.02, 26.21], [1.56, 6.99, 47.37], [-1.21, 7.08, 47.38], [-1.21, 7.06, 45.51], [0.16, 5.72, 45.4], [2.96, 5.72, 45.4], [1.56, 7.03, 43.31], [-1.21, 7.07, 43.22], [-1.21, 7.06, 41.37], [0.17, 5.7, 41.24], [2.95, 5.7, 41.24], [1.56, 7.05, 39.18], [-1.21, 7.06, 39.06], [-1.21, 7.06, 37.21], [0.18, 5.69, 37.08], [2.95, 5.69, 37.08], [1.57, 7.06, 35.04], [-1.21, 7.05, 34.92], [-1.2, 7.07, 33.06], [0.19, 5.69, 32.95], [2.94, 5.69, 32.95], [1.58, 7.07, 30.87], [-1.2, 7.06, 30.84], [-1.13, 7.08, 28.99], [0.12, 5.69, 28.82], [2.88, 5.69, 28.85], [1.56, 1.69, 47.34], [-1.21, 1.61, 47.37], [-1.21, 1.63, 45.34], [0.19, 0.25, 45.4], [2.93, 0.25, 45.4], [1.56, 1.65, 43.27], [-1.21, 1.61, 43.41], [-1.21, 1.63, 41.12], [0.18, 0.27, 41.24], [2.94, 0.27, 41.24], [1.56, 1.63, 39.13], [-1.21, 1.64, 39.27], [-1.21, 1.63, 36.95], [0.18, 0.28, 37.09], [2.95, 0.28, 37.09], [1.56, 1.62, 34.98], [-1.21, 1.64, 35.1], [-1.2, 1.62, 32.83], [0.17, 0.28, 32.95], [2.96, 0.28, 32.96], [1.57, 1.61, 30.82], [-1.22, 1.64, 30.94], [-1.12, 1.62, 28.9], [0.11, 0.28, 28.85], [2.88, 0.27, 28.92], [-1.21, 9.84, 47.37], [1.56, 9.75, 47.38], [1.56, 9.77, 45.51], [2.95, 8.41, 45.38], [0.18, 8.41, 45.38], [-1.21, 9.79, 43.31], [1.56, 9.75, 43.22], [1.56, 9.77, 41.37], [2.95, 8.41, 41.19], [0.18, 8.41, 41.19], [-1.21, 9.77, 39.18], [1.56, 9.76, 39.06], [1.56, 9.77, 37.21], [2.95, 8.41, 37.04], [0.18, 8.41, 37.04], [-1.21, 9.76, 35.03], [1.57, 9.77, 34.92], [1.57, 9.76, 33.06], [2.95, 8.41, 32.93], [0.18, 8.41, 32.94], [-1.2, 9.76, 30.86], [1.55, 9.75, 30.86], [1.64, 9.74, 29.01], [2.9, 8.4, 28.82], [0.13, 8.42, 28.8], [-1.21, 4.28, 47.34], [1.56, 4.36, 47.37], [1.56, 4.34, 45.34], [2.95, 2.99, 45.41], [0.18, 2.99, 45.41], [-1.21, 4.32, 43.27], [1.56, 4.36, 43.41], [1.56, 4.34, 41.12], [2.95, 2.99, 41.28], [0.18, 2.99, 41.28], [-1.21, 4.34, 39.13], [1.56, 4.34, 39.27], [1.56, 4.34, 36.95], [2.95, 2.99, 37.13], [0.18, 2.99, 37.13], [-1.21, 4.35, 34.98], [1.56, 4.33, 35.09], [1.57, 4.35, 32.86], [2.95, 2.99, 32.98], [0.18, 2.99, 32.98], [-1.2, 4.36, 30.82], [1.56, 4.34, 30.92], [1.64, 4.38, 28.94], [2.86, 3.0, 28.85], [0.08, 2.97, 28.92]], "largest_force_eV_per_A": 0.025}, "notes_on_the_results": {"warnings": ["ZnAl₂Se₄'s bare levels, and so the dipole, are those of its partly filled plane, and may be far from a real surface's. So may the line-up, where the crystals hardly bond.", "In the slab of BaTiO₃, the elements' potentials have shifted from the bulk's by amounts that differ by 0.27 eV, and their mean places its edges.", "In the joined cell, through much of the slab of BaTiO₃, some distances between neighbours have changed by about 0.3 Å beyond any strain, so it may no longer have the structure that is named.", "The film is thin, and has vacuum above it, so one under an electrode could keep more polarisation. Where the cell is wide enough, it may have lost its field by splitting into columns that are polarised in opposite directions, in a pattern that depends on the cell and can differ between the joined cell and the film alone. The comparison with measurements had nearly rigid films, and doesn't test a freed one.", "The pairs of endings were ranked with nearly rigid films, and another could come first if its film were freed too. The standard errors don't allow for that, or for a tie."]}, "run_times": ["structure search with the learned potential PET-MAD and D3 (149 atoms): 536 s on 16 vCPUs (AMD EPYC).", "r²SCAN+rVV10 potentials and edges of a bulk crystal in our DFT code, 2 runs (5 to 7 atoms): 7 s each on 16 vCPUs (AMD EPYC, Intel Xeon).", "HSE06 band edges of a bulk crystal in our DFT code, 2 runs (5 to 7 atoms): 12 to 14 s each on 16 vCPUs (AMD EPYC, Intel Xeon).", "r²SCAN+rVV10 relaxation of a slab in our DFT code, 4 runs (100 to 149 atoms): 1,784 to 6,534 s each on 16 vCPUs (Intel Xeon).", "r²SCAN+rVV10 single point of a slab in our DFT code, 2 runs (100 to 149 atoms): 366 to 2,228 s each on 16 vCPUs (Intel Xeon).", "r²SCAN+rVV10 relaxation of a slab in our DFT code, 3 runs (49 to 149 atoms): 54 to 1,803 s each on 16 vCPUs (Intel Xeon).", "r²SCAN+rVV10 single point of a slab in our DFT code, 3 runs (49 to 149 atoms): 32 to 650 s each on 16 vCPUs (Intel Xeon).", "r²SCAN+rVV10 single point of a slab in our DFT code, 2 runs (149 atoms): 309 to 335 s each on 16 vCPUs (Intel Xeon).", "r²SCAN+rVV10 single point of a slab in our DFT code, 3 runs (49 to 100 atoms): 32 to 213 s each on 8 vCPUs (AMD EPYC, Intel Xeon).", "potentials and band edges of a bulk crystal in our DFT code, in r²SCAN+rVV10, 2 runs (5 to 7 atoms): 9 to 13 s each on 16 vCPUs (AMD EPYC, Intel Xeon).", "r²SCAN+rVV10 relaxation of a slab in our DFT code, by its own optimiser, 2 runs (100 to 149 atoms): 527 to 1,030 s each on 32 vCPUs (AMD EPYC, Intel Xeon).", "HSE06 band edges of ZnAl₂Se₄, at listed points and over the zone, in our DFT code (7 atoms): 13 s on 16 vCPUs (AMD EPYC).", "HSE06 band edges of BaTiO₃, at listed points and over the zone, in our DFT code (5 atoms): 11 s on 16 vCPUs (AMD EPYC)."]}